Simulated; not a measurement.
{"formula": "Li3TiF8", "space_group": "Cmcm", "property": "Bader charges", "method": {"name": "r²SCAN, with Bader's analysis of the density", "program": "our DFT code", "known_error": "In our tests on over 100 crystals, our DFT code's and VASP's mean charges of an element differed by 0.01 e in the median, and by about 0.3 e at most, in perchlorates, where our DFT code's match a calculation with all the electrons."}, "notes": ["Sites are numbered by element in the order of the structure's list, and are given only where an element's atoms differ by 0.05 e or more.", "A Bader charge is not an oxidation state: in a salt it's usually smaller, and in an alloy it also counts how the atoms share the space.", "Our own script averages the atoms' charges, and gives any maximum of the density on a bond between two like atoms of a non-metal or metalloid to those atoms.", "The remaining notes are on the crystal's structure and ground state.", "Where the moments lie on non-metals, the gap in r²SCAN can be far narrower than a hybrid functional's.", "r²SCAN can choose the wrong magnetic order, or give one to a crystal that really has none."], "caution": "The crystal's structure or ground state is in some doubt; see the notes after the results.", "values": {"mean_charges_e": {"Li": 0.92, "Ti": 2.57, "F": -0.67}, "charges_of_unlike_sites_e": {"F1": -0.47, "F2": -0.74, "F3": -0.7, "F4": -0.75}, "mean_basin_volumes_Å3": {"Li": 3.1, "Ti": 6.4, "F": 14.8}}, "structure": {"cell": {"a": 6.602, "b": 12.652, "c": 6.471}, "sites": [["Li", "4c", 0, 0.0517, 0.25], ["Li", "8g", 0.2162, 0.3843, 0.25], ["Ti", "4c", 0, 0.6411, 0.25], ["F", "8f", 0, 0.075, 0.5452], ["F", "8f", 0, 0.3659, 0.0409], ["F", "8g", 0.199, 0.7429, 0.25], ["F", "8g", 0.2028, 0.5357, 0.25]], "relaxed_in": "r²SCAN", "starting_structure": "a guess, made by putting other elements into another crystal's structure, and relaxing or resizing it with learned potentials"}, "ground_state": {"method": "r²SCAN", "program": "our DFT code", "energy_above_hull_meV_per_atom": 48, "magnetic_order": "ferromagnetic", "kind_of_order_is_decided_in_this_method": false}, "notes_on_the_results": {"notes": ["The remaining notes are on the crystal's structure and ground state.", "The magnetic order is undecided, since the lowest states are too close to rank with confidence.", "The gap depends on the order: in r²SCAN and on the same k-points, another state, with opposed spins and no net moment, has a gap that is 0.19 eV wider."]}, "run_times": {"this_property": ["Our DFT code, r²SCAN single point with Bader charges (24 atoms, 128 k-points, spin-polarised): 27 s on 16 vCPUs (Intel Xeon)."]}}